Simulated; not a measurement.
{"material": "P-4m2 Si₃Ge(112) [diamond structure (110)] on F-43m CdTe(110)", "family": "junctions of semiconductors and insulators", "design": {"substrate": "CdTe", "film": "Si3Ge", "fit": 1}, "method": "One abrupt interface between two stoichiometric slabs in vacuum, at 0 K, with the film strained to the substrate. Indices are on the axes of each space group's standard setting. Each crystal was relaxed beforehand in r²SCAN+rVV10 in VASP. The learned potential PET-MAD ranked its faces and endings, and with D3 chose the arrangement, and but for magnetic metals and some other magnets set the film's thinning and inner displacements and each slab's far face, which DFT holds as they are. r²SCAN+rVV10 in our DFT code (PAW, 480 eV, dipole correction) relaxed up to 6 Å on each side of the interface, and the same atoms of each slab alone, for up to three pairs of endings. The values are those of the pair with the highest work of separation less the cost of its two cuts, which is the potential's less what the bare slabs gain in DFT. Band edges are those of the unstrained bulk crystals in HSE06, plus any spin–orbit shift from r²SCAN in VASP, lined up by the atoms' potentials in each slab's middle, and followed to the interface along any field there.", "check_against_measurements": {"summary": "The valence offsets were compared with published measurements on 103 pairs, whatever face was measured, and the conduction offsets on 40, many of them derived from measured gaps. They were 0.91 and 0.93 eV off (root mean square). Half of the valence offsets were within 0.38 eV, but 19 missed by over 1 eV, and the worst by 3.9 eV. Sorted afterwards, those with a face that is said to be made neutral by a partly filled plane, or with a warning of a field, did no better than predicting no change, and those with a gap of over 6 eV were about 1.2 eV off. The work and the dipole are unchecked. About a fifth of the library was added after this comparison: most of its magnets, ordered alloys and semimetals, every crystal of over 24 atoms, and those with Pr, Nd or a noble gas.", "properties": {"valence offset": {"bar": "missed, with a mean error in a change of 0.92 eV, against a bar of 0.35 and 1.76 for predicting no change", "least_change_taken_as_resolved": "0.95 eV"}, "conduction offset": {"bar": "missed, with a mean error in a change of 0.70 eV, against a bar of 0.35 and 1.42 for predicting no change", "least_change_taken_as_resolved": "0.95 eV"}}}, "known_limit": "Our DFT code often warns that a k-mesh, which is shifted off Γ, lacks the crystal's symmetry. For 107 bulk crystals with that warning, the HSE06 gaps were within 0.1 eV of VASP's. Its effect on the slabs is untested.", "warnings": ["Si₃Ge is a small ordered cell, which stands for a crystal whose mixed atoms are usually disordered. Its gap and band edges may differ from a random one's by a few tenths of an eV.", "Nothing tests how far the two crystals would react in time, or whether this interface could be grown. Other faces, endings or oxygen contents can give very different values."], "caution": "Some of these results are doubtful; see the notes after them.", "substrate": {"formula": "CdTe", "space_group": "F-43m", "lattice_lengths_A": [6.527, 6.527, 6.527], "face": "(110)", "cells_in_the_ending": 1, "outer_planes_before_relaxing": "CdTe, CdTe at 2.3 Å", "on_the_relaxed_bare_face": "each element's outermost atom lies at a depth of 0.0 Å for Te and 0.8 Å for Cd", "hse06_gap_eV": 1.29, "r2scan_rvv10_gap_without_spin_orbit_coupling_eV": 1.17, "spin_orbit_coupling_included": true, "bare_ionisation_energy_eV": 5.45, "bare_electron_affinity_eV": 4.16}, "film": {"formula": "Si3Ge", "space_group": "P-4m2", "lattice_lengths_A": [3.868, 3.868, 5.496], "face": "(112)", "cells_in_the_ending": 1, "outer_planes_before_relaxing": "Si₃Ge, Si₃Ge at 2.0 Å", "on_the_relaxed_bare_face": "each element's outermost atom lies at a depth of 0.0 Å for Ge and 0.2 Å for Si", "note": "The lattice lengths are the unstrained crystal's, and the bare levels the strained film's.", "hse06_gap_eV": 0.82, "r2scan_rvv10_gap_without_spin_orbit_coupling_eV": 0.47, "spin_orbit_coupling_included": true, "bare_ionisation_energy_eV": 5.41, "bare_electron_affinity_eV": 4.59}, "fit": "2 cells of Si₃Ge(112) on 3 of CdTe(110), with [11-1] along [1-1-2], in 90.4 Å² and 164 atoms; the film is strained by +3.3% and +3.1% in the plane and −1.6% along its normal", "values": {"valence_offset_eV": 0.61, "conduction_offset_eV": 0.14, "work_of_separation_J_per_m2": 1.04, "shortest_distance_across_A": 2.52, "interface_dipole_eV": 0.57, "alignment": "between types I and II, as the two conduction edges are nearly level"}, "standard_errors": {}, "definitions": {"valence_offset_eV": "The film's valence edge less the substrate's.", "conduction_offset_eV": "The film's conduction edge less the substrate's.", "work_of_separation_J_per_m2": "The energy to part the interface into two relaxed slabs, with the film still strained.", "shortest_distance_across_A": "The shortest distance between an atom of the substrate and one of the film.", "interface_dipole_eV": "How far joining raises the film's levels against the substrate's, from where a common vacuum level puts them."}, "search": ["the learned potential PET-MAD, with D3's dispersion, relaxed 32 placings, and has a work of separation of 1.02 J/m² for this one", "CdTe ends, before relaxing and in one cell of its face, in CdTe, CdTe at 2.3 Å", "Si₃Ge ends, before relaxing and in one cell of its face, in Si₃Ge, Si₃Ge at 2.0 Å", "Si₃Ge's indices are on its ordered cell's axes, and its (112) is the (110) face of its parent diamond structure", "the far face of Si₃Ge, away from the interface, is capped with hydrogen, which the count of atoms includes"], "other_endings": [], "bonding": "shortest distance across 2.52 Å (Si–Cd, the film's atom first); contacts within 1.17 times their covalent radii and 0.7 Å of both atoms' shortest: Si–Cd 3.3 per nm² at 2.52–2.62 Å, Ge–Cd 1.1 per nm² at 2.53 Å, Si–Te 3.3 per nm² at 2.55–2.71 Å, Ge–Te 1.1 per nm² at 2.79 Å", "structure": {"cell_A": [[4.615, 6.527, 0.0], [-9.23, 6.527, 0.0], [0.0, 0.0, 60.48]], "symbols": "Cd Te Cd Te Cd Te Cd Te Cd Te Cd Te Cd Te Cd Te Cd Te Cd Te Cd Te Cd Te Cd Te Cd Te Cd Te Cd Te Cd Te Cd Te Cd Te Cd Te Cd Te Cd Te Cd Te Cd Te Cd Te Cd Te Cd Te Cd Te Cd Te Cd Te Si Ge Si Si Si Ge Si Si Si Ge Si Si Si Ge Si Si Si Ge Si Si Si Ge Si Si Si Ge Si Si Si Ge Si Si Si Ge Si Si Si Ge Si Si Si Ge Si Si Si Ge Si Si H H H H Si Ge Si Si Si Ge Si Si Si Ge Si Si Si Ge Si Si Si Ge Si Si Si Ge Si Si Si Ge Si Si Si Ge Si Si Si Ge Si Si Si Ge Si Si Si Ge Si Si Si Ge Si Si H H H H", "substrate_atoms": 60, "positions_from_the_learned_potential_A": [[-2.31, 10.26, 8.34], [-4.62, 11.57, 7.53], [-4.62, 6.46, 9.95], [-2.31, 8.11, 10.08], [-2.31, 9.79, 12.34], [-4.62, 11.42, 12.34], [-4.62, 13.05, 14.65], [-2.31, 8.16, 14.65], [-2.31, 9.79, 16.96], [-4.62, 11.42, 16.96], [-4.62, 6.53, 19.26], [-2.31, 8.16, 19.26], [-2.31, 9.79, 21.57], [-4.62, 11.42, 21.57], [-4.62, 6.53, 23.88], [-2.31, 8.16, 23.88], [-2.45, 9.86, 26.09], [-4.68, 11.47, 26.31], [-3.92, 5.93, 28.43], [-2.14, 8.16, 28.37], [2.3, 3.73, 8.34], [-0.0, 5.04, 7.53], [-4.62, 12.99, 9.95], [-6.93, 8.11, 10.08], [2.31, 3.26, 12.34], [0.0, 4.9, 12.34], [0.0, 6.53, 14.65], [-6.92, 8.16, 14.65], [2.31, 3.26, 16.96], [0.0, 4.9, 16.96], [0.0, 0.0, 19.26], [-6.92, 8.16, 19.26], [-6.92, 9.79, 21.57], [0.0, 4.9, 21.57], [0.0, 0.0, 23.88], [-6.92, 8.16, 23.88], [-6.89, 9.72, 26.27], [0.02, 4.82, 26.12], [-4.72, 11.92, 29.11], [-6.94, 8.47, 29.05], [-2.31, 3.73, 8.34], [-4.62, 5.04, 7.53], [-0.0, 6.46, 9.95], [2.3, 8.11, 10.08], [-2.31, 3.26, 12.34], [-4.62, 4.9, 12.34], [-4.62, 6.53, 14.65], [2.31, 8.16, 14.65], [-2.31, 3.26, 16.96], [-4.62, 4.9, 16.96], [0.0, 6.53, 19.26], [2.31, 8.16, 19.26], [-2.31, 3.26, 21.57], [-4.62, 4.9, 21.57], [0.0, 6.53, 23.88], [2.31, 8.16, 23.88], [-2.31, 3.3, 26.12], [-4.66, 4.83, 26.05], [-0.02, 6.23, 28.53], [2.24, 7.97, 28.23], [-1.08, 8.17, 51.67], [-1.2, 5.76, 51.66], [-3.48, 2.51, 51.64], [-3.45, 4.9, 51.64], [-2.26, 1.66, 49.82], [-2.32, 9.01, 49.81], [-4.63, 5.76, 49.79], [0.0, 4.9, 49.78], [-3.42, 4.94, 47.92], [-3.48, 2.49, 47.9], [-1.15, 5.75, 47.89], [-1.16, 8.16, 47.88], [0.04, 4.93, 46.01], [-4.63, 5.75, 46.0], [-2.31, 9.02, 45.99], [-2.31, 1.65, 45.97], [-1.12, 8.19, 44.1], [-1.17, 5.74, 44.09], [-3.47, 2.49, 44.08], [-3.47, 4.9, 44.07], [-2.28, 1.66, 42.19], [-2.33, 9.0, 42.18], [-4.63, 5.74, 42.17], [-0.01, 4.9, 42.16], [-3.44, 4.91, 40.28], [1.13, 8.99, 40.27], [-1.17, 5.73, 40.26], [-1.17, 8.15, 40.25], [0.02, 4.9, 38.38], [-4.65, 5.72, 38.36], [-2.33, 8.99, 38.35], [2.28, 8.14, 38.34], [-1.14, 8.16, 36.47], [-1.19, 5.71, 36.46], [1.13, 8.98, 36.44], [-3.49, 4.87, 36.43], [2.25, 8.19, 34.5], [-2.28, 8.97, 34.49], [-4.6, 5.7, 34.53], [-0.06, 4.88, 34.51], [-3.48, 4.93, 32.56], [-3.48, 2.48, 32.44], [-1.16, 5.71, 32.54], [-1.22, 8.12, 32.45], [0.26, 5.03, 30.74], [-4.89, 5.68, 30.74], [-2.72, 9.02, 30.75], [-1.96, 1.53, 30.73], [-1.73, 8.63, 52.93], [-0.53, 5.26, 52.95], [-2.83, 2.08, 52.92], [-4.11, 5.35, 52.9], [-5.69, 11.43, 51.67], [-5.81, 9.02, 51.66], [-8.1, 5.78, 51.64], [-8.07, 8.16, 51.64], [-6.88, 4.93, 49.82], [2.29, 5.75, 49.81], [-0.01, 2.5, 49.79], [-4.61, 8.16, 49.78], [-8.04, 8.2, 47.92], [-8.09, 5.75, 47.9], [-5.77, 9.01, 47.89], [3.46, 4.9, 47.88], [-4.58, 8.2, 46.01], [-0.01, 2.49, 46.0], [2.31, 5.76, 45.99], [-6.92, 4.91, 45.97], [-5.74, 11.45, 44.1], [-5.79, 9.01, 44.09], [-8.08, 5.75, 44.08], [1.15, 1.64, 44.07], [-6.9, 4.92, 42.19], [2.29, 5.74, 42.18], [-0.01, 2.48, 42.17], [-4.63, 8.16, 42.16], [-8.06, 8.17, 40.28], [-3.49, 12.26, 40.27], [-5.79, 9.0, 40.26], [3.44, 4.89, 40.25], [-4.6, 8.17, 38.38], [-0.03, 2.46, 38.36], [2.29, 5.73, 38.35], [-2.33, 11.41, 38.34], [-5.76, 11.42, 36.47], [-5.81, 8.98, 36.46], [-3.49, 12.25, 36.44], [1.13, 1.61, 36.43], [-6.86, 4.9, 34.59], [2.23, 5.74, 34.59], [-0.1, 2.47, 34.57], [-4.57, 8.1, 34.56], [-8.04, 8.14, 32.81], [-3.48, 12.21, 32.71], [-5.86, 9.02, 32.83], [-5.74, 11.4, 32.79], [-4.98, 8.11, 30.89], [0.27, 2.61, 30.84], [2.56, 5.68, 30.85], [-2.6, 11.4, 30.63], [2.88, 5.37, 52.93], [-5.14, 8.52, 52.95], [-7.44, 5.35, 52.92], [0.51, 2.09, 52.9]], "relaxed_positions_A": [[-2.31, 10.26, 8.34], [-4.62, 11.57, 7.53], [-4.62, 6.46, 9.95], [-2.31, 8.11, 10.08], [-2.31, 9.79, 12.34], [-4.62, 11.42, 12.34], [-4.62, 13.05, 14.65], [-2.31, 8.16, 14.65], [-2.31, 9.79, 16.96], [-4.62, 11.42, 16.96], [-4.62, 6.53, 19.26], [-2.31, 8.16, 19.26], [-2.31, 9.79, 21.57], [-4.62, 11.42, 21.57], [-4.62, 6.53, 23.88], [-2.31, 8.16, 23.88], [-2.48, 9.86, 26.11], [-4.69, 11.5, 26.29], [-3.9, 5.93, 28.43], [-2.12, 8.16, 28.36], [2.3, 3.73, 8.34], [-0.0, 5.04, 7.53], [-4.62, 12.99, 9.95], [-6.93, 8.11, 10.08], [2.31, 3.26, 12.34], [0.0, 4.9, 12.34], [0.0, 6.53, 14.65], [-6.92, 8.16, 14.65], [2.31, 3.26, 16.96], [0.0, 4.9, 16.96], [0.0, 0.0, 19.26], [-6.92, 8.16, 19.26], [-6.92, 9.79, 21.57], [0.0, 4.9, 21.57], [0.0, 0.0, 23.88], [-6.92, 8.16, 23.88], [-6.88, 9.72, 26.32], [0.01, 4.79, 26.08], [-4.69, 11.88, 29.16], [-6.94, 8.42, 29.04], [-2.31, 3.73, 8.34], [-4.62, 5.04, 7.53], [-0.0, 6.46, 9.95], [2.3, 8.11, 10.08], [-2.31, 3.26, 12.34], [-4.62, 4.9, 12.34], [-4.62, 6.53, 14.65], [2.31, 8.16, 14.65], [-2.31, 3.26, 16.96], [-4.62, 4.9, 16.96], [0.0, 6.53, 19.26], [2.31, 8.16, 19.26], [-2.31, 3.26, 21.57], [-4.62, 4.9, 21.57], [0.0, 6.53, 23.88], [2.31, 8.16, 23.88], [-2.35, 3.32, 26.13], [-4.69, 4.84, 26.04], [-0.03, 6.2, 28.49], [2.23, 7.97, 28.19], [-1.07, 8.17, 51.68], [-1.19, 5.76, 51.66], [-3.47, 2.51, 51.65], [-3.45, 4.9, 51.65], [-2.26, 1.66, 49.82], [-2.32, 9.01, 49.81], [-4.62, 5.76, 49.79], [0.01, 4.9, 49.79], [-3.42, 4.94, 47.92], [-3.47, 2.49, 47.91], [-1.15, 5.75, 47.9], [-1.15, 8.16, 47.88], [0.04, 4.93, 46.01], [-4.62, 5.75, 46.0], [-2.3, 9.02, 45.99], [-2.3, 1.65, 45.98], [-1.12, 8.19, 44.11], [-1.16, 5.74, 44.09], [-3.46, 2.49, 44.08], [-3.46, 4.9, 44.07], [-2.27, 1.66, 42.2], [-2.32, 9.0, 42.19], [-4.62, 5.74, 42.17], [-0.01, 4.9, 42.16], [-3.43, 4.91, 40.29], [1.13, 8.99, 40.28], [-1.16, 5.73, 40.27], [-1.17, 8.15, 40.25], [0.02, 4.9, 38.38], [-4.64, 5.72, 38.37], [-2.32, 8.99, 38.36], [2.29, 8.14, 38.35], [-1.14, 8.16, 36.47], [-1.19, 5.71, 36.46], [1.13, 8.98, 36.45], [-3.48, 4.87, 36.44], [2.25, 8.19, 34.5], [-2.28, 8.97, 34.49], [-4.59, 5.69, 34.52], [-0.06, 4.89, 34.5], [-3.46, 4.92, 32.55], [-3.47, 2.47, 32.43], [-1.15, 5.7, 32.54], [-1.21, 8.1, 32.45], [0.24, 5.02, 30.71], [-4.88, 5.68, 30.75], [-2.7, 9.01, 30.75], [-1.96, 1.51, 30.7], [-1.73, 8.63, 52.94], [-0.52, 5.26, 52.95], [-2.82, 2.08, 52.92], [-4.1, 5.35, 52.91], [-5.69, 11.43, 51.68], [-5.81, 9.02, 51.66], [-8.09, 5.78, 51.65], [-8.06, 8.16, 51.65], [-6.87, 4.93, 49.82], [2.3, 5.75, 49.81], [-0.01, 2.5, 49.79], [-4.6, 8.16, 49.79], [-8.03, 8.2, 47.92], [-8.08, 5.75, 47.91], [-5.76, 9.01, 47.9], [3.46, 4.9, 47.88], [-4.57, 8.2, 46.01], [-0.01, 2.49, 46.0], [2.31, 5.76, 45.99], [-6.92, 4.91, 45.98], [-5.73, 11.45, 44.11], [-5.78, 9.01, 44.09], [-8.08, 5.75, 44.08], [1.15, 1.64, 44.07], [-6.89, 4.92, 42.2], [2.29, 5.74, 42.19], [-0.0, 2.48, 42.17], [-4.62, 8.16, 42.16], [-8.05, 8.17, 40.29], [-3.48, 12.26, 40.28], [-5.78, 9.0, 40.27], [3.45, 4.89, 40.25], [-4.59, 8.17, 38.38], [-0.03, 2.46, 38.37], [2.29, 5.73, 38.36], [-2.32, 11.41, 38.35], [-5.75, 11.42, 36.47], [-5.8, 8.98, 36.46], [-3.48, 12.25, 36.45], [1.13, 1.61, 36.44], [-6.86, 4.9, 34.58], [2.23, 5.75, 34.6], [-0.1, 2.47, 34.57], [-4.57, 8.1, 34.56], [-8.04, 8.14, 32.78], [-3.47, 12.21, 32.7], [-5.86, 9.02, 32.82], [-5.75, 11.41, 32.79], [-4.97, 8.1, 30.89], [0.26, 2.61, 30.82], [2.55, 5.65, 30.81], [-2.58, 11.39, 30.62], [2.89, 5.37, 52.94], [-5.14, 8.52, 52.95], [-7.44, 5.35, 52.92], [0.51, 2.09, 52.91]], "largest_force_eV_per_A": 0.029}, "notes_on_the_results": {"warnings": ["The joined cell has rearranged, moving an atom of Cd in CdTe by 1.3 Å, and another search could end elsewhere.", "The crystals have begun to react or mix, and the values include that. These atoms have lost at least half of their shortest bonds to their own crystal, and are bonded to the other: 1 Te of CdTe (from Cd to Si)."]}, "run_times": ["structure search with the learned potential PET-MAD and D3 (164 atoms): 437 s on 16 vCPUs (AMD EPYC).", "r²SCAN+rVV10 potentials and edges of a bulk crystal in our DFT code, 2 runs (2 to 4 atoms): 4 s each on 16 vCPUs (AMD EPYC).", "HSE06 band edges of a bulk crystal in our DFT code, 2 runs (2 to 4 atoms): 7 to 9 s each on 16 vCPUs (AMD EPYC).", "r²SCAN+rVV10 relaxation of a slab in our DFT code, 3 runs (60 to 164 atoms): 24 to 302 s each on 16 vCPUs (AMD EPYC).", "r²SCAN+rVV10 single point of a slab in our DFT code, 3 runs (60 to 164 atoms): 40 to 334 s each on 16 vCPUs (AMD EPYC)."]}